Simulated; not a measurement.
{"series": "Selective deposition: each precursor on a layer of Hacac [acetylacetone (enol)] on bare Co(0001)", "what_changes": "the precursor", "about": "These values are gathered from the members' own records, and the series may have further members that aren't given here. A pair of members is compared in the methods that have both. The methods disagree on it if two put it in opposite orders, each by more than any stated margin, and it's otherwise too close to tell if one is within that margin. Signs are counted likewise. A percentage is null where the mean size is within the margin. Agreement between methods doesn't show that they're right.", "quantities": [{"quantity": "the whole precursor's adsorption energy on the full layer, in eV", "methods_and_checks": ["Plane-wave PAW DFT on slabs in the DFT code. Learned potentials proposed the structures, r²SCAN+rVV10 converged them, and any other method is a single point on those. Energies have no zero-point terms. Each member has the fastest of its searched reactions, by transition-state theory at 250 °C and 10 Pa, so the sort can change along the series. A product can fall back until its by-product leaves, or until a further step uses it up, which is assumed to take a second. An H atom that splits off an arriving molecule on a metal is assumed not to return. The layer is one packing in a small periodic cell, on an ideal slab, and a missing molecule repeats in every cell. A real layer has a range of gaps, and boundaries and dirt, and can spread aside to make room. A co-reactant can also change it, as by hydrolysing a silane's remaining ligands. So these numbers don't say whether a real film grows. No barrier in a layer has been checked against a measurement. Forty cases on layers were searched again, from another seed and with twice the effort. In r²SCAN+rVV10, 76 bound states moved by 0.06 eV on average (5% of the binding), and three were lower by 0.2 to 0.9 eV. 126 reactions' tops moved by 0.15 eV (13% of their mean distance from the gas's level): 12 were lower by 0.2 to 1.3 eV, and 14 higher by 0.2 to 1.0. So the fastest rate at 250 °C moved over a hundredfold on 17 of 75 faces. Both searches share their potentials and their rules for sites, and can miss the same path. These are calculated steps on ideal slabs, and no forecast of whether or where a film grows, even where the methods agree. A rule that we built on such steps called 22 of 50 published cases of selective deposition rightly (44%), where always saying “no selectivity” gets 25."], "members": [{"member": "CoCp(CO)₂ [dicarbonyl(cyclopentadienyl)cobalt]", "r²SCAN+rVV10": -0.57, "rev-vdW-DF2": -0.47, "optB88-vdW": -0.66}, {"member": "Hf(NMe₂)₄ [tetrakis(dimethylamido)hafnium]", "r²SCAN+rVV10": -0.75, "rev-vdW-DF2": -0.62, "optB88-vdW": -0.9}, {"member": "MoCl₅ [molybdenum pentachloride]", "note": "It's held by a transfer of charge, with no bond, and so this depends on its coverage.", "r²SCAN+rVV10": -2.09, "rev-vdW-DF2": -1.18, "optB88-vdW": -1.7}, {"member": "MoO₂Cl₂ [dichlorodioxomolybdenum]", "note": "It's held by a transfer of charge, with no bond, and so this depends on its coverage.", "r²SCAN+rVV10": -0.73, "rev-vdW-DF2": -0.44, "optB88-vdW": -0.61}, {"member": "Ru(EtCp)₂ [bis(ethylcyclopentadienyl)ruthenium]", "r²SCAN+rVV10": -0.78, "rev-vdW-DF2": -0.66, "optB88-vdW": -0.95}, {"member": "Ru(tmm)(CO)₃ [tricarbonyl(trimethylenemethane)ruthenium]", "r²SCAN+rVV10": -0.54, "rev-vdW-DF2": -0.44, "optB88-vdW": -0.63}]}, {"quantity": "the energy of the fastest reaction's top on the full layer, from the reactants, in eV", "methods_and_checks": ["Plane-wave PAW DFT on slabs in the DFT code. Learned potentials proposed the structures, r²SCAN+rVV10 converged them, and any other method is a single point on those. Energies have no zero-point terms. Each member has the fastest of its searched reactions, by transition-state theory at 250 °C and 10 Pa, so the sort can change along the series. A product can fall back until its by-product leaves, or until a further step uses it up, which is assumed to take a second. An H atom that splits off an arriving molecule on a metal is assumed not to return. The layer is one packing in a small periodic cell, on an ideal slab, and a missing molecule repeats in every cell. A real layer has a range of gaps, and boundaries and dirt, and can spread aside to make room. A co-reactant can also change it, as by hydrolysing a silane's remaining ligands. So these numbers don't say whether a real film grows. No barrier in a layer has been checked against a measurement. Forty cases on layers were searched again, from another seed and with twice the effort. In r²SCAN+rVV10, 76 bound states moved by 0.06 eV on average (5% of the binding), and three were lower by 0.2 to 0.9 eV. 126 reactions' tops moved by 0.15 eV (13% of their mean distance from the gas's level): 12 were lower by 0.2 to 1.3 eV, and 14 higher by 0.2 to 1.0. So the fastest rate at 250 °C moved over a hundredfold on 17 of 75 faces. Both searches share their potentials and their rules for sites, and can miss the same path. These are calculated steps on ideal slabs, and no forecast of whether or where a film grows, even where the methods agree. A rule that we built on such steps called 22 of 50 published cases of selective deposition rightly (44%), where always saying “no selectivity” gets 25."], "members": [{"member": "CoCp(CO)₂ [dicarbonyl(cyclopentadienyl)cobalt]", "note": "CoCp(CO)₂ → Co(C₅H₅)(CO)* + CO*. Its top is a constrained structure, and no saddle. Somewhere on its path inhibitors have moved across the face, with no barrier calculated for that.", "r²SCAN+rVV10": 0.95, "rev-vdW-DF2": 1.08, "optB88-vdW": 0.8}, {"member": "Hf(NMe₂)₄ [tetrakis(dimethylamido)hafnium]", "note": "Hf(NMe₂)₄ → C₈H₂₃HfN₄* + H*, by C–H scission. Its top is a constrained structure, and no saddle. Its product has a HfC₈H₂₃N₄ with no bond to the face or the layer. Whether that would stay wasn't calculated. Somewhere on its path inhibitors have moved across the face, with no barrier calculated for that.", "r²SCAN+rVV10": 1.17, "rev-vdW-DF2": 1.09, "optB88-vdW": 0.48}, {"member": "MoCl₅ [molybdenum pentachloride]", "note": "MoCl₅ → MoCl₄* + Cl*. Its top is a constrained structure, and no saddle. Its product has a MoCl₄ with no bond to the face or the layer. Whether that would stay wasn't calculated.", "r²SCAN+rVV10": -1.48, "rev-vdW-DF2": -0.68, "optB88-vdW": -1.0}, {"member": "MoO₂Cl₂ [dichlorodioxomolybdenum]", "note": "MoO₂Cl₂ → MoOCl₂* + O*. Its top is a constrained structure, and no saddle. Somewhere on its path inhibitors have moved across the face, with no barrier calculated for that.", "r²SCAN+rVV10": -0.12, "rev-vdW-DF2": 0.46, "optB88-vdW": 0.29}, {"member": "Ru(EtCp)₂ [bis(ethylcyclopentadienyl)ruthenium]", "note": "Ru(EtCp)₂ → C₁₄H₁₇Ru* + H*, by C–H scission. Somewhere on its path inhibitors have moved across the face, with no barrier calculated for that.", "r²SCAN+rVV10": 1.73, "rev-vdW-DF2": 1.62, "optB88-vdW": 1.41}, {"member": "Ru(tmm)(CO)₃ [tricarbonyl(trimethylenemethane)ruthenium]", "note": "Ru(tmm)(CO)₃ → Ru(tmm)(CO)₂* + CO*. Its top is a constrained structure, and no saddle. Somewhere on its path inhibitors have moved across the face, with no barrier calculated for that.", "rev-vdW-DF2": 1.48, "optB88-vdW": 0.89}]}, {"quantity": "the whole precursor's adsorption energy on the layer with one molecule missing, in eV", "methods_and_checks": ["Plane-wave PAW DFT on slabs in the DFT code. Learned potentials proposed the structures, r²SCAN+rVV10 converged them, and any other method is a single point on those. Energies have no zero-point terms. Each member has the fastest of its searched reactions, by transition-state theory at 250 °C and 10 Pa, so the sort can change along the series. A product can fall back until its by-product leaves, or until a further step uses it up, which is assumed to take a second. An H atom that splits off an arriving molecule on a metal is assumed not to return. The layer is one packing in a small periodic cell, on an ideal slab, and a missing molecule repeats in every cell. A real layer has a range of gaps, and boundaries and dirt, and can spread aside to make room. A co-reactant can also change it, as by hydrolysing a silane's remaining ligands. So these numbers don't say whether a real film grows. No barrier in a layer has been checked against a measurement. Forty cases on layers were searched again, from another seed and with twice the effort. In r²SCAN+rVV10, 76 bound states moved by 0.06 eV on average (5% of the binding), and three were lower by 0.2 to 0.9 eV. 126 reactions' tops moved by 0.15 eV (13% of their mean distance from the gas's level): 12 were lower by 0.2 to 1.3 eV, and 14 higher by 0.2 to 1.0. So the fastest rate at 250 °C moved over a hundredfold on 17 of 75 faces. Both searches share their potentials and their rules for sites, and can miss the same path. These are calculated steps on ideal slabs, and no forecast of whether or where a film grows, even where the methods agree. A rule that we built on such steps called 22 of 50 published cases of selective deposition rightly (44%), where always saying “no selectivity” gets 25."], "members": [{"member": "CoCp(CO)₂ [dicarbonyl(cyclopentadienyl)cobalt]", "r²SCAN+rVV10": -2.28, "rev-vdW-DF2": -2.11, "optB88-vdW": -2.1}, {"member": "Hf(NMe₂)₄ [tetrakis(dimethylamido)hafnium]", "r²SCAN+rVV10": -0.73, "rev-vdW-DF2": -0.38, "optB88-vdW": -0.71}, {"member": "MoCl₅ [molybdenum pentachloride]", "r²SCAN+rVV10": -4.5, "rev-vdW-DF2": -3.99, "optB88-vdW": -4.32}, {"member": "MoO₂Cl₂ [dichlorodioxomolybdenum]", "r²SCAN+rVV10": -2.51, "rev-vdW-DF2": -2.04, "optB88-vdW": -2.13}, {"member": "Ru(EtCp)₂ [bis(ethylcyclopentadienyl)ruthenium]", "r²SCAN+rVV10": -1.01, "rev-vdW-DF2": -0.84, "optB88-vdW": -1.15}, {"member": "Ru(tmm)(CO)₃ [tricarbonyl(trimethylenemethane)ruthenium]", "r²SCAN+rVV10": -2.04, "rev-vdW-DF2": -2.09, "optB88-vdW": -2.3}]}, {"quantity": "the energy of the fastest reaction's top on the layer with one molecule missing, from the reactants, in eV", "methods_and_checks": ["Plane-wave PAW DFT on slabs in the DFT code. Learned potentials proposed the structures, r²SCAN+rVV10 converged them, and any other method is a single point on those. Energies have no zero-point terms. Each member has the fastest of its searched reactions, by transition-state theory at 250 °C and 10 Pa, so the sort can change along the series. A product can fall back until its by-product leaves, or until a further step uses it up, which is assumed to take a second. An H atom that splits off an arriving molecule on a metal is assumed not to return. The layer is one packing in a small periodic cell, on an ideal slab, and a missing molecule repeats in every cell. A real layer has a range of gaps, and boundaries and dirt, and can spread aside to make room. A co-reactant can also change it, as by hydrolysing a silane's remaining ligands. So these numbers don't say whether a real film grows. No barrier in a layer has been checked against a measurement. Forty cases on layers were searched again, from another seed and with twice the effort. In r²SCAN+rVV10, 76 bound states moved by 0.06 eV on average (5% of the binding), and three were lower by 0.2 to 0.9 eV. 126 reactions' tops moved by 0.15 eV (13% of their mean distance from the gas's level): 12 were lower by 0.2 to 1.3 eV, and 14 higher by 0.2 to 1.0. So the fastest rate at 250 °C moved over a hundredfold on 17 of 75 faces. Both searches share their potentials and their rules for sites, and can miss the same path. These are calculated steps on ideal slabs, and no forecast of whether or where a film grows, even where the methods agree. A rule that we built on such steps called 22 of 50 published cases of selective deposition rightly (44%), where always saying “no selectivity” gets 25."], "members": [{"member": "CoCp(CO)₂ [dicarbonyl(cyclopentadienyl)cobalt]", "note": "CoCp(CO)₂ → Co(C₅H₅)(CO)* + CO*.", "r²SCAN+rVV10": -2.02, "rev-vdW-DF2": -1.97, "optB88-vdW": -2.01}, {"member": "Hf(NMe₂)₄ [tetrakis(dimethylamido)hafnium]", "note": "Hf(NMe₂)₄ → C₈H₂₃HfN₄* + H*, by C–H scission.", "r²SCAN+rVV10": -0.2, "rev-vdW-DF2": -0.23, "optB88-vdW": -0.47}, {"member": "MoCl₅ [molybdenum pentachloride]", "note": "MoCl₅ → MoCl₄* + Cl*.", "r²SCAN+rVV10": -3.99, "rev-vdW-DF2": -3.05, "optB88-vdW": -3.08}, {"member": "MoO₂Cl₂ [dichlorodioxomolybdenum]", "note": "MoO₂Cl₂ → its products* (Mo–Cl parted). It's taken to have no barrier, which DFT didn't test."}, {"member": "Ru(EtCp)₂ [bis(ethylcyclopentadienyl)ruthenium]", "note": "Ru(EtCp)₂ → C₁₄H₁₇Ru* + H*, by C–H scission. Somewhere on its path inhibitors have moved across the face, with no barrier calculated for that.", "r²SCAN+rVV10": -0.24, "rev-vdW-DF2": -0.09, "optB88-vdW": -0.4}, {"member": "Ru(tmm)(CO)₃ [tricarbonyl(trimethylenemethane)ruthenium]", "note": "Ru(tmm)(CO)₃ → C₇H₅O₃Ru* + H*, by C–H scission. Somewhere on its path inhibitors have moved across the face, with no barrier calculated for that.", "r²SCAN+rVV10": -1.37, "rev-vdW-DF2": -1.34, "optB88-vdW": -1.37}]}]}